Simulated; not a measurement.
{"material": "R-3m As(0001) on P-4m2 AlGaAs₂(100) [zincblende (110)]", "family": "metals on semiconductors and insulators", "design": {"substrate": "AlGaAs2", "film": "As", "fit": 1}, "method": "One abrupt interface between two stoichiometric slabs in vacuum, at 0 K, with the film strained to the substrate. Indices are on the axes of each space group's standard setting. Each crystal was relaxed beforehand in r²SCAN+rVV10 in VASP. The learned potential PET-MAD ranked its faces and endings, and with D3 chose the arrangement, and but for magnetic metals and some other magnets set the film's thinning and inner displacements and each slab's far face, which DFT holds as they are. r²SCAN+rVV10 in our DFT code (PAW, 480 eV, dipole correction) relaxed up to 6 Å on each side of the interface, and the same atoms of each slab alone, for up to three pairs of endings. The values are those of the pair with the highest work of separation less the cost of its two cuts, which is the potential's less what the bare slabs gain in DFT. Band edges are those of the unstrained bulk crystals in HSE06, plus any spin–orbit shift from r²SCAN in VASP, lined up by the atoms' potentials in each slab's middle, and followed to the interface along any field there.", "check_against_measurements": {"summary": "The barriers were compared with published measurements on 249 pairs, whatever face was measured and with a pair's two barriers related by its measured gap, and were 0.45 eV off for electrons and 0.53 for holes (root mean square), with the largest misses on wide gaps. Their differences between two substrates under one metal beat predicting none, though for electrons only narrowly without the gaps of over 5 eV, but those between two metals on one substrate didn't: they were 0.44 eV off against 0.38, though 70% of those measured at 0.2 eV or more had the right sign. The works were compared with those of 62 pairs, mostly from liquid drops on ceramics or glass and then raised by 28% (the median by which the solid metals' calculated surface energies exceed their liquids' measured surface tensions), and were 0.76 J/m² too high on average, most of all on nitrides, SiC and diamond, and their differences were worse than predicting none (1.04 against 0.54 J/m²). The dipole is unchecked. Where two metals' barriers were calculated to differ by 0.65 eV or more, the measured difference was typically a third of that, so a ranking of metals is the calculation's, and may not hold in real contacts. The 25 electron barriers that were calculated at 0.6 eV or less, with 1.5 eV or more for holes, were 0.5 eV too low on average. About a fifth of the library was added after this comparison: most of its magnets, ordered alloys and semimetals, every crystal of over 24 atoms, and those with Pr, Nd or a noble gas. Eleven electron barriers with those metals, seven of them Cr's, were then 0.77 eV off, or 0.43 without Cr on BN, which was 2.2 eV too low. Three more were stopped unfinished.", "properties": {"electron barrier": {"bar": "missed, with an error in a change of substrate of 0.63 eV, against a bar of 0.40 and 1.31 for predicting no change", "least_change_taken_as_resolved": "0.65 eV"}, "hole barrier": {"bar": "missed, with an error in a change of substrate of 0.80 eV, against a bar of 0.40 and 1.71 for predicting no change", "least_change_taken_as_resolved": "0.8 eV"}}, "failed": {"a barrier's change between two metals on one substrate": "an error of 0.44 eV, against a bar of 0.40 and 0.38 for predicting no change", "work of separation": "an error in a change of 1.04 J/m², against a bar of 0.45 and 0.54 for predicting no change"}}, "known_limit": "Against measurements of liquid metals on crystals with a gap, this method's works of separation did worse than predicting no change. They are those of ideal, clean faces, and can be many times the measured ones, above all on diamond, SiC and nitrides.", "warnings": ["Under this face, AlGaAs₂'s ordered cell has planes with unlike shares of Ga and Al, where a random alloy's are alike. So its bare levels and the values belong to this ordering and ending, and needn't be the alloy's.", "AlGaAs₂ is a small ordered cell, which stands for a crystal whose mixed atoms are usually disordered. Its gap and band edges may differ from a random one's by a few tenths of an eV.", "Nothing tests how far the two crystals would react in time, or whether this interface could be grown. Other faces, endings or oxygen contents can give very different values."], "caution": "Some of these results are doubtful; see the notes after them.", "substrate": {"formula": "AlGaAs2", "space_group": "P-4m2", "lattice_lengths_A": [3.996, 3.996, 5.672], "face": "(100)", "cells_in_the_ending": 1, "outer_planes_before_relaxing": "AlAs, GaAs at 2.0 Å", "on_the_relaxed_bare_face": "each element's outermost atom lies at a depth of 0.0 Å for As, 0.7 Å for Al and 2.1 Å for Ga", "hse06_gap_eV": 1.75, "r2scan_rvv10_gap_without_spin_orbit_coupling_eV": 1.46, "spin_orbit_coupling_included": true, "bare_ionisation_energy_eV": 5.41, "bare_electron_affinity_eV": 3.66}, "film": {"formula": "As", "space_group": "R-3m", "lattice_lengths_A": [3.765, 3.765, 10.711], "face": "(0001)", "cells_in_the_ending": 1, "outer_planes_before_relaxing": "As, As at 1.3 Å", "note": "The lattice lengths are the unstrained crystal's, and the bare levels the strained film's.", "bare_work_function_eV": 4.45}, "fit": "13 cells of As(0001) on 7 of AlGaAs₂(100), with [41-50] along [02-1], in 158.7 Å² and 272 atoms; the film is strained by +1.3% and −1.9% in the plane and +1.1% along its normal", "values": {"electron_barrier_eV": 0.75, "hole_barrier_eV": 1.0, "work_of_separation_J_per_m2": 0.36, "shortest_distance_across_A": 2.52, "interface_dipole_eV": 0.03}, "standard_errors": {}, "definitions": {"electron_barrier_eV": "The substrate's conduction edge less the Fermi level.", "hole_barrier_eV": "The Fermi level less the substrate's valence edge.", "work_of_separation_J_per_m2": "The energy to part the interface into two relaxed slabs, with the film still strained.", "shortest_distance_across_A": "The shortest distance between an atom of the substrate and one of the film.", "interface_dipole_eV": "How far joining raises the film's levels against the substrate's, from where a common vacuum level puts them."}, "search": ["the learned potential PET-MAD, with D3's dispersion, relaxed 32 placings of 2 pairs of endings, and has a work of separation of 0.39 J/m² for this one", "AlGaAs₂ ends, before relaxing and in one cell of its face, in AlAs, GaAs at 2.0 Å", "As ends, before relaxing and in one cell of its face, in As, As at 1.3 Å", "AlGaAs₂'s indices are on its ordered cell's axes, and its (100) is the (110) face of its parent zincblende"], "other_endings": ["in the same DFT with AlGaAs₂ ending in GaAs, AlAs at 2.0 Å, which ranks 0.10 J/m² behind: electron barrier 0.58 eV, hole barrier 1.17 eV, dipole +0.12 eV and work of separation 0.26 J/m², with a bare ionisation energy of 5.51 eV for AlGaAs₂ and As–As nearest across (its joined cell's furthest atom, of Ga, moved 0.62 Å)"], "bonding": "shortest distance across 2.52 Å (As–As, the film's atom first); contacts within 1.17 times their covalent radii and 0.7 Å of both atoms' shortest: As–As 3.2 per nm² at 2.52–2.62 Å, As–Al 4.4 per nm² at 2.55–2.77 Å", "structure": {"cell_A": [[-7.992, 5.672, 0.0], [-11.988, -11.344, 0.0], [0.0, 0.0, 50.4]], "symbols": "Ga As Al As Ga As Al As Ga As Al As Ga As Al As Ga As Al As Ga As Al As Ga As Al As Ga As Al As Ga As Al As Ga As Al As Ga As Al As Ga As Al As Ga As Al As Ga As Al As Ga As Al As Ga As Al As Ga As Al As Ga As Al As Ga As Al As Ga As Al As Ga As Al As Ga As Al As Ga As Al As Ga As Al As Ga As Al As Ga As Al As Ga As Al As Ga As Al As Ga As Al As Ga As Al As Ga As Al As Ga As Al As Ga As Al As Ga As Al As Ga As Al As Ga As Al As Ga As Al As Ga As Al As Ga As Al As Ga As Al As Ga As Al As Ga As Al As As As As As As As As As As As As As As As As As As As As As As As As As As As As As As As As As As As As As As As As As As As As As As As As As As As As As As As As As As As As As As As As As As As As As As As As As As As As As As As As As As As As As As As As As As As As As As As As As As As As As As As As As", "substrate_atoms": 168, "positions_from_the_learned_potential_A": [[-15.99, -6.09, 7.41], [-13.99, -1.59, 6.72], [-13.99, -2.83, 8.85], [-15.99, -4.24, 8.97], [-15.98, -5.69, 10.97], [-13.98, -1.46, 10.93], [-13.99, -2.84, 12.95], [-15.98, -4.25, 12.95], [-15.98, -5.67, 14.94], [-13.99, -1.42, 14.94], [-13.99, -2.84, 16.94], [-15.98, -4.25, 16.94], [-15.98, -5.67, 18.94], [-13.99, -1.42, 18.94], [-13.99, -2.84, 20.94], [-15.98, -4.25, 20.94], [-15.98, -5.67, 22.94], [-13.99, -1.42, 22.94], [-13.99, -2.82, 24.97], [-15.96, -4.29, 24.96], [-15.92, -5.81, 26.89], [-14.03, -1.36, 27.01], [-14.0, -2.9, 28.92], [-15.9, -4.37, 28.85], [-11.99, -6.09, 7.41], [-9.99, -1.59, 6.72], [-9.99, -2.83, 8.85], [-11.99, -4.24, 8.97], [-11.98, -5.69, 10.97], [-9.99, -1.46, 10.93], [-9.99, -2.84, 12.95], [-11.99, -4.25, 12.95], [-11.99, -5.67, 14.94], [-9.99, -1.42, 14.94], [-9.99, -2.84, 16.94], [-11.99, -4.25, 16.94], [-11.99, -5.67, 18.94], [-9.99, -1.42, 18.94], [-9.99, -2.84, 20.94], [-11.99, -4.25, 20.94], [-11.99, -5.67, 22.94], [-9.99, -1.42, 22.94], [-10.03, -2.81, 24.96], [-12.0, -4.26, 24.96], [-12.0, -5.73, 26.93], [-10.07, -1.28, 26.94], [-10.13, -2.79, 28.83], [-12.02, -4.25, 28.85], [-11.99, -0.42, 7.41], [-2.0, -1.59, 6.72], [-9.99, 2.85, 8.85], [-11.99, 1.43, 8.97], [-11.98, -0.02, 10.97], [-2.0, -1.46, 10.93], [-9.99, 2.84, 12.95], [-11.99, 1.42, 12.95], [-11.99, 0.0, 14.94], [-2.0, -1.42, 14.94], [-9.99, 2.84, 16.94], [-11.99, 1.42, 16.94], [-11.99, 0.0, 18.94], [-2.0, -1.42, 18.94], [-9.99, 2.84, 20.94], [-11.99, 1.42, 20.94], [-11.99, 0.0, 22.94], [-2.0, -1.42, 22.94], [-10.02, 2.83, 24.89], [-12.05, 1.47, 24.9], [-12.08, 0.1, 26.91], [-1.96, -1.35, 26.81], [-10.06, 2.99, 28.8], [-12.12, 1.72, 28.75], [-7.99, -6.09, 7.41], [-6.0, -1.59, 6.72], [-5.99, -2.83, 8.85], [-7.99, -4.24, 8.97], [-7.99, -5.69, 10.97], [-5.99, -1.46, 10.93], [-5.99, -2.84, 12.95], [-7.99, -4.25, 12.95], [-7.99, -5.67, 14.94], [-5.99, -1.42, 14.94], [-5.99, -2.84, 16.94], [-7.99, -4.25, 16.94], [-7.99, -5.67, 18.94], [-5.99, -1.42, 18.94], [-5.99, -2.84, 20.94], [-7.99, -4.25, 20.94], [-7.99, -5.67, 22.94], [-5.99, -1.42, 22.94], [-6.06, -2.8, 24.93], [-8.04, -4.23, 24.93], [-8.05, -5.63, 26.92], [-6.04, -1.22, 26.81], [-6.14, -2.64, 28.72], [-8.09, -4.06, 28.79], [-7.99, -0.42, 7.41], [-6.0, 4.08, 6.72], [-5.99, 2.85, 8.85], [-7.99, 1.43, 8.97], [-7.99, -0.02, 10.97], [-5.99, 4.22, 10.93], [-5.99, 2.84, 12.95], [-7.99, 1.42, 12.95], [-7.99, -0.0, 14.94], [-5.99, 4.25, 14.94], [-5.99, 2.84, 16.94], [-7.99, 1.42, 16.94], [-7.99, -0.0, 18.94], [-5.99, 4.25, 18.94], [-5.99, 2.84, 20.94], [-7.99, 1.42, 20.94], [-7.99, -0.0, 22.94], [-5.99, 4.25, 22.94], [-5.98, 2.85, 24.94], [-8.01, 1.47, 24.9], [-8.08, 0.14, 26.93], [-5.91, 4.1, 27.05], [-5.86, 2.53, 29.05], [-8.11, 1.5, 29.01], [-4.0, -0.42, 7.41], [-13.99, -7.26, 6.72], [-13.99, -8.5, 8.85], [-4.0, 1.43, 8.97], [-3.99, -0.02, 10.97], [-13.98, -7.13, 10.93], [-13.99, -8.51, 12.95], [-4.0, 1.42, 12.95], [-4.0, -0.0, 14.94], [-13.99, -7.09, 14.94], [-13.99, -8.51, 16.94], [-4.0, 1.42, 16.94], [-4.0, -0.0, 18.94], [-13.99, -7.09, 18.94], [-13.99, -8.51, 20.94], [-4.0, 1.42, 20.94], [-4.0, -0.0, 22.94], [-13.99, -7.09, 22.94], [-13.93, -8.51, 24.95], [-3.97, 1.49, 24.84], [-3.94, 0.1, 26.79], [-13.92, -7.24, 27.07], [-13.97, -8.9, 28.98], [-3.93, 1.04, 28.97], [-7.99, 5.25, 7.41], [-9.99, -7.26, 6.72], [-9.99, -8.5, 8.85], [-11.99, -9.91, 8.97], [-7.99, 5.65, 10.97], [-9.99, -7.13, 10.93], [-9.99, -8.51, 12.95], [-11.99, -9.92, 12.95], [0.0, 0.0, 14.94], [-9.99, -7.09, 14.94], [-9.99, -8.51, 16.94], [-11.99, -9.92, 16.94], [0.0, 0.0, 18.94], [-9.99, -7.09, 18.94], [-9.99, -8.51, 20.94], [-11.99, -9.92, 20.94], [0.0, 0.0, 22.94], [-9.99, -7.09, 22.94], [-9.94, -8.51, 24.96], [-11.93, -9.93, 24.92], [-7.85, 5.56, 26.82], [-9.98, -7.12, 27.04], [-9.91, -8.69, 28.95], [-11.84, -10.14, 28.86], [-11.78, -8.3, 43.68], [-11.98, -6.12, 42.38], [-12.14, -3.98, 40.05], [-11.72, -8.35, 38.77], [-11.94, -6.17, 36.44], [-12.12, -3.97, 35.11], [-11.82, -8.02, 32.81], [-11.87, -5.91, 30.83], [-15.47, -8.74, 43.68], [-15.66, -6.56, 42.38], [-15.83, -4.42, 40.05], [-15.41, -8.79, 38.77], [-15.62, -6.6, 36.44], [-15.82, -4.41, 35.13], [-15.56, -8.34, 32.84], [-15.66, -6.12, 30.7], [-17.62, -5.68, 43.68], [-9.82, -9.18, 42.38], [-9.99, -7.04, 40.05], [-17.56, -5.73, 38.77], [-9.78, -9.22, 36.44], [-9.98, -7.05, 35.16], [-17.6, -5.42, 32.08], [-9.83, -8.7, 31.5], [-5.02, -0.88, 43.68], [-5.21, 1.29, 42.38], [-5.38, 3.44, 40.05], [-4.96, -0.93, 38.77], [-5.17, 1.25, 36.44], [-5.39, 3.42, 35.16], [-4.8, -0.69, 32.36], [-5.32, 1.81, 31.61], [-7.17, 2.17, 43.68], [-7.37, 4.35, 42.38], [-11.53, -10.53, 40.05], [-7.11, 2.12, 38.77], [-7.33, 4.3, 36.44], [-11.51, -10.51, 35.13], [-7.23, 2.5, 32.94], [-7.35, 5.04, 30.53], [-1.33, -0.45, 43.68], [-13.51, -9.61, 42.38], [-13.68, -7.47, 40.05], [-1.27, -0.5, 38.77], [-13.47, -9.66, 36.44], [-13.67, -7.48, 35.18], [-1.11, -0.18, 32.22], [-13.64, -9.12, 31.54], [-8.71, -1.32, 43.68], [-8.9, 0.86, 42.38], [-9.07, 3.0, 40.05], [-8.65, -1.37, 38.77], [-8.86, 0.81, 36.44], [-9.07, 3.0, 35.17], [-8.45, -1.37, 32.56], [-8.65, 1.01, 31.6], [-10.86, 1.73, 43.68], [-3.06, -1.76, 42.38], [-3.23, 0.38, 40.05], [-10.8, 1.68, 38.77], [-3.02, -1.8, 36.44], [-3.2, 0.4, 35.12], [-10.82, 1.87, 32.4], [-2.8, -1.6, 31.08], [-10.25, -4.81, 43.68], [-10.44, -2.63, 42.38], [-10.61, -0.49, 40.05], [-10.18, -4.86, 38.77], [-10.4, -2.68, 36.44], [-10.56, -0.5, 35.16], [-10.04, -4.82, 32.18], [-10.32, -2.49, 31.37], [-12.4, -1.76, 43.68], [-12.59, 0.42, 42.38], [-4.77, -3.11, 40.05], [-12.34, -1.81, 38.77], [-12.55, 0.38, 36.44], [-4.75, -3.1, 35.16], [-12.23, -1.79, 32.83], [-12.29, 0.45, 30.94], [-6.56, -4.37, 43.68], [-6.75, -2.2, 42.38], [-6.92, -0.05, 40.05], [-6.5, -4.42, 38.77], [-6.71, -2.24, 36.44], [-6.87, -0.04, 35.12], [-6.31, -4.38, 32.17], [-6.45, -2.07, 31.18], [-13.93, -5.25, 43.68], [-14.13, -3.07, 42.38], [-14.3, -0.93, 40.05], [-13.87, -5.3, 38.77], [-14.09, -3.11, 36.44], [-14.26, -0.95, 35.16], [-13.86, -5.16, 32.16], [-14.05, -2.78, 31.49], [-16.09, -2.19, 43.68], [-8.29, -5.69, 42.38], [-8.46, -3.55, 40.05], [-16.02, -2.24, 38.77], [-8.25, -5.73, 36.44], [-8.43, -3.55, 35.15], [-16.0, -2.02, 32.83], [-8.06, -5.59, 30.84]], "relaxed_positions_A": [[-15.99, -6.09, 7.41], [-13.99, -1.59, 6.72], [-13.99, -2.83, 8.85], [-15.99, -4.24, 8.97], [-15.98, -5.69, 10.97], [-13.98, -1.46, 10.93], [-13.99, -2.84, 12.95], [-15.98, -4.25, 12.95], [-15.98, -5.67, 14.94], [-13.99, -1.42, 14.94], [-13.99, -2.84, 16.94], [-15.98, -4.25, 16.94], [-15.98, -5.67, 18.94], [-13.99, -1.42, 18.94], [-13.99, -2.84, 20.94], [-15.98, -4.25, 20.94], [-15.98, -5.67, 22.94], [-13.99, -1.42, 22.94], [-13.98, -2.82, 24.99], [-15.95, -4.29, 24.96], [-15.91, -5.8, 26.9], [-14.02, -1.36, 27.03], [-14.0, -2.87, 28.96], [-15.89, -4.38, 28.87], [-11.99, -6.09, 7.41], [-9.99, -1.59, 6.72], [-9.99, -2.83, 8.85], [-11.99, -4.24, 8.97], [-11.98, -5.69, 10.97], [-9.99, -1.46, 10.93], [-9.99, -2.84, 12.95], [-11.99, -4.25, 12.95], [-11.99, -5.67, 14.94], [-9.99, -1.42, 14.94], [-9.99, -2.84, 16.94], [-11.99, -4.25, 16.94], [-11.99, -5.67, 18.94], [-9.99, -1.42, 18.94], [-9.99, -2.84, 20.94], [-11.99, -4.25, 20.94], [-11.99, -5.67, 22.94], [-9.99, -1.42, 22.94], [-10.03, -2.8, 24.98], [-12.0, -4.27, 24.96], [-12.0, -5.72, 26.95], [-10.05, -1.26, 26.94], [-10.1, -2.74, 28.87], [-12.0, -4.22, 28.87], [-11.99, -0.42, 7.41], [-2.0, -1.59, 6.72], [-9.99, 2.85, 8.85], [-11.99, 1.43, 8.97], [-11.98, -0.02, 10.97], [-2.0, -1.46, 10.93], [-9.99, 2.84, 12.95], [-11.99, 1.42, 12.95], [-11.99, 0.0, 14.94], [-2.0, -1.42, 14.94], [-9.99, 2.84, 16.94], [-11.99, 1.42, 16.94], [-11.99, 0.0, 18.94], [-2.0, -1.42, 18.94], [-9.99, 2.84, 20.94], [-11.99, 1.42, 20.94], [-11.99, 0.0, 22.94], [-2.0, -1.42, 22.94], [-10.0, 2.82, 24.9], [-12.03, 1.45, 24.91], [-12.07, 0.12, 26.96], [-1.94, -1.4, 26.85], [-9.95, 2.88, 28.83], [-12.09, 1.72, 28.83], [-7.99, -6.09, 7.41], [-6.0, -1.59, 6.72], [-5.99, -2.83, 8.85], [-7.99, -4.24, 8.97], [-7.99, -5.69, 10.97], [-5.99, -1.46, 10.93], [-5.99, -2.84, 12.95], [-7.99, -4.25, 12.95], [-7.99, -5.67, 14.94], [-5.99, -1.42, 14.94], [-5.99, -2.84, 16.94], [-7.99, -4.25, 16.94], [-7.99, -5.67, 18.94], [-5.99, -1.42, 18.94], [-5.99, -2.84, 20.94], [-7.99, -4.25, 20.94], [-7.99, -5.67, 22.94], [-5.99, -1.42, 22.94], [-6.04, -2.82, 24.93], [-8.04, -4.24, 24.93], [-8.04, -5.63, 26.94], [-6.03, -1.25, 26.81], [-6.11, -2.62, 28.77], [-8.07, -4.04, 28.81], [-7.99, -0.42, 7.41], [-6.0, 4.08, 6.72], [-5.99, 2.85, 8.85], [-7.99, 1.43, 8.97], [-7.99, -0.02, 10.97], [-5.99, 4.22, 10.93], [-5.99, 2.84, 12.95], [-7.99, 1.42, 12.95], [-7.99, 0.0, 14.94], [-5.99, 4.25, 14.94], [-5.99, 2.84, 16.94], [-7.99, 1.42, 16.94], [-7.99, 0.0, 18.94], [-5.99, 4.25, 18.94], [-5.99, 2.84, 20.94], [-7.99, 1.42, 20.94], [-7.99, 0.0, 22.94], [-5.99, 4.25, 22.94], [-5.96, 2.83, 24.94], [-7.99, 1.47, 24.84], [-8.03, 0.16, 26.86], [-5.89, 4.11, 27.03], [-5.88, 2.46, 28.95], [-8.03, 1.35, 28.94], [-4.0, -0.42, 7.41], [-13.99, -7.26, 6.72], [-13.99, -8.5, 8.85], [-4.0, 1.43, 8.97], [-3.99, -0.02, 10.97], [-13.98, -7.13, 10.93], [-13.99, -8.51, 12.95], [-4.0, 1.42, 12.95], [-4.0, 0.0, 14.94], [-13.99, -7.09, 14.94], [-13.99, -8.51, 16.94], [-4.0, 1.42, 16.94], [-4.0, 0.0, 18.94], [-13.99, -7.09, 18.94], [-13.99, -8.51, 20.94], [-4.0, 1.42, 20.94], [-4.0, 0.0, 22.94], [-13.99, -7.09, 22.94], [-13.93, -8.51, 24.97], [-3.95, 1.46, 24.86], [-3.92, 0.03, 26.8], [-13.91, -7.24, 27.1], [-13.97, -8.9, 29.02], [-3.91, 1.03, 28.95], [-7.99, 5.25, 7.41], [-9.99, -7.26, 6.72], [-9.99, -8.5, 8.85], [-11.99, -9.91, 8.97], [-7.99, 5.65, 10.97], [-9.99, -7.13, 10.93], [-9.99, -8.51, 12.95], [-11.99, -9.92, 12.95], [0.0, 0.0, 14.94], [-9.99, -7.09, 14.94], [-9.99, -8.51, 16.94], [-11.99, -9.92, 16.94], [0.0, 0.0, 18.94], [-9.99, -7.09, 18.94], [-9.99, -8.51, 20.94], [-11.99, -9.92, 20.94], [0.0, 0.0, 22.94], [-9.99, -7.09, 22.94], [-9.94, -8.51, 24.98], [-11.93, -9.93, 24.92], [-7.85, 5.54, 26.82], [-9.98, -7.12, 27.06], [-9.89, -8.68, 28.99], [-11.83, -10.14, 28.85], [-11.82, -8.29, 43.6], [-12.02, -6.11, 42.3], [-12.18, -3.97, 39.97], [-11.76, -8.34, 38.69], [-11.98, -6.16, 36.37], [-12.16, -3.97, 35.03], [-11.86, -8.02, 32.82], [-11.89, -5.91, 30.82], [-15.51, -8.72, 43.6], [-15.7, -6.55, 42.3], [-15.87, -4.41, 39.97], [-15.45, -8.77, 38.69], [-15.66, -6.59, 36.37], [-15.85, -4.41, 35.05], [-15.59, -8.35, 32.82], [-15.65, -6.16, 30.7], [-17.66, -5.67, 43.6], [-9.86, -9.17, 42.3], [-10.03, -7.02, 39.97], [-17.6, -5.72, 38.69], [-9.82, -9.21, 36.37], [-10.02, -7.05, 35.1], [-17.6, -5.46, 32.09], [-9.85, -8.74, 31.54], [-5.06, -0.87, 43.6], [-5.25, 1.31, 42.3], [-5.42, 3.45, 39.97], [-5.0, -0.92, 38.69], [-5.21, 1.26, 36.37], [-5.42, 3.42, 35.09], [-4.81, -0.66, 32.36], [-5.38, 1.79, 31.59], [-7.21, 2.18, 43.6], [-7.4, 4.36, 42.3], [-11.57, -10.51, 39.97], [-7.15, 2.13, 38.69], [-7.36, 4.32, 36.37], [-11.54, -10.51, 35.06], [-7.3, 2.45, 32.96], [-7.37, 5.03, 30.51], [-1.37, -0.43, 43.6], [-13.55, -9.6, 42.3], [-13.72, -7.46, 39.97], [-1.31, -0.49, 38.69], [-13.51, -9.65, 36.37], [-13.71, -7.48, 35.1], [-1.09, -0.26, 32.26], [-13.67, -9.18, 31.57], [-8.75, -1.31, 43.6], [-8.94, 0.87, 42.3], [-9.11, 3.01, 39.97], [-8.69, -1.36, 38.69], [-8.9, 0.83, 36.37], [-9.09, 3.0, 35.1], [-8.52, -1.33, 32.74], [-8.82, 0.96, 31.7], [-10.9, 1.75, 43.6], [-3.1, -1.75, 42.3], [-3.27, 0.39, 39.97], [-10.84, 1.7, 38.69], [-3.06, -1.79, 36.37], [-3.24, 0.4, 35.06], [-10.92, 1.9, 32.64], [-2.78, -1.69, 31.15], [-10.28, -4.8, 43.6], [-10.48, -2.62, 42.3], [-10.65, -0.48, 39.97], [-10.22, -4.85, 38.69], [-10.44, -2.66, 36.37], [-10.61, -0.5, 35.08], [-10.08, -4.8, 32.2], [-10.32, -2.45, 31.43], [-12.44, -1.74, 43.6], [-12.63, 0.43, 42.3], [-4.81, -3.1, 39.97], [-12.38, -1.79, 38.69], [-12.59, 0.39, 36.37], [-4.8, -3.09, 35.08], [-12.29, -1.73, 32.85], [-12.35, 0.44, 31.1], [-6.6, -4.36, 43.6], [-6.79, -2.19, 42.3], [-6.96, -0.04, 39.97], [-6.53, -4.41, 38.69], [-6.75, -2.23, 36.37], [-6.92, -0.02, 35.05], [-6.4, -4.33, 32.24], [-6.53, -2.02, 31.24], [-13.97, -5.23, 43.6], [-14.17, -3.06, 42.3], [-14.34, -0.91, 39.97], [-13.91, -5.28, 38.69], [-14.13, -3.1, 36.37], [-14.3, -0.94, 35.09], [-13.87, -5.16, 32.18], [-14.08, -2.79, 31.53], [-16.12, -2.18, 43.6], [-8.33, -5.68, 42.3], [-8.5, -3.53, 39.97], [-16.06, -2.23, 38.69], [-8.29, -5.72, 36.37], [-8.47, -3.55, 35.08], [-16.04, -1.99, 32.85], [-8.1, -5.57, 30.85]], "largest_force_eV_per_A": 0.077}, "notes_on_the_results": {"warnings": ["As has few states at its Fermi level, which its faces, strain or doping can therefore move, and it's calculated without spin–orbit coupling."]}, "run_times": ["structure search with the learned potential PET-MAD and D3 (272 atoms): 501 s on 16 vCPUs (AMD EPYC).", "r²SCAN+rVV10 potentials and edges of a bulk crystal in our DFT code (4 atoms): 7 s on 16 vCPUs (Intel Xeon).", "HSE06 band edges of a bulk crystal in our DFT code (4 atoms): 9 s on 16 vCPUs (AMD EPYC).", "r²SCAN+rVV10 relaxation of a slab in our DFT code, 5 runs (104 to 272 atoms): 103 to 1,373 s each on 16 vCPUs (AMD EPYC).", "r²SCAN+rVV10 single point of a slab in our DFT code, 4 runs (168 to 272 atoms): 261 to 774 s each on 60 vCPUs (Intel Xeon).", "r²SCAN+rVV10 single point of a slab in our DFT code (104 atoms): 411 s on 16 vCPUs (Intel Xeon)."]}